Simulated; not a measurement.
{"property": "nucleation of a metal on a surface: a small cluster, flat against heaped", "metal": "Cu", "atoms": 4, "substrate": "Ti(0001)", "series": ["Cu clusters on Ti(0001), by the number of atoms", "Clusters of 4 atoms on Ti(0001), by the metal", "Clusters of 4 Cu atoms, by the substrate"], "slab": "The slab was cut from the bulk crystal, and its lowest 32 atoms are held. Its cell has 64 atoms.", "method": "Plane-wave PAW DFT, with a dipole correction, a 3×3 k-mesh and 0.15 eV of Gaussian smearing, from which the energies are extrapolated to none. PBEsol (cutoff 420 eV) chose the structures. r²SCAN+rVV10 (450 eV) and RPBE (420 eV) relaxed those again wherever they give a value, with no wider search. Each of these has its own lattice constant, with r²SCAN+rVV10's c/a. In the DFT code each final energy had a search for lower electronic states with collinear spins, which doesn't try every magnetic order. There is no spin–orbit, zero-point or thermal term, and no vibrations were calculated. The free atom is in each method's lowest state, which needn't be the real atom's.", "search": "The learned potentials PET-MAD-S v1.6.0 and PET-OMat-S v1.0.0 (with D3) relaxed 200 random, grown and altered starts, and any that split or came within 4.3 Å of its periodic image was dropped. PBEsol at 420 eV on a 2×2 k-mesh shifted off Γ began to relax 14 of their low structures, and went on with 7, of which 4 had the full settings. A potential also chose some of the relaxations' steps, but every structure here ends on DFT's own forces (at most 0.06 eV/Å, or 0.08 in the other relaxed methods).", "definitions": "A cluster is heaped if an atom sits on top of others, or stands over 1.2 Å above one and clearly further from the slab, so an upright one counts. Any other is called flat, and can be tilted, puckered or even three-dimensional. Either may be a saddle. One under which a bond of the slab has parted counts apart, as reacted. Reactions, alloying and defects weren't searched for. But for their difference, the energies are of the lower of flat and heaped, and a positive binding is a gain.", "known_errors": "This method missed our own marks against measurements. In r²SCAN+rVV10, dimers' binding on metals had a median error of 47% (0.09 eV; always guessing the measured median gives 34%), too strong in 6 of 14, with the right sign in 10 of 11 changes over 0.1 eV. Lone atoms' binding, nearly all on metals, had a median error of 26% (0.53 eV; always guessing the measured median gives 15%), too strong in 21 of 26, with the right sign in 48 of 62 changes over 0.1 eV. Whether the flat cluster of six is the lower gave the observed wetting in 50 of 59 pairs, and wrongly said 'wets' in 9 and 'does not wet' in 0, while guessing that metals alone are wetted gets 50. No nitride, silica or passivated face was among these. A search of twice the effort from another seed, on 25 random pairs of this sort, ended over 0.1 eV lower for 8 of 129 structures and as much higher for 1 (by at most 1.2 eV, or 11% of that one's binding against free atoms). It found 6 forms that the first hadn't, and missed 3. With a denser mesh (and a metal one layer thicker) or a wider sheet, the binding per atom of 12 clusters of four against free atoms moved by at most 0.09 eV (2%). Heaped less flat moved by at most 0.11 eV (10% of its mean size), but for one case whose new search missed the lowest heap, by 2.0 eV.", "doubts": ["Some of these results are doubtful; see the notes after them."], "energies_eV": {"heaped less flat, for the whole cluster (positive if flat is lower)": {"PBEsol": 1.42, "r²SCAN+rVV10": 1.22, "RPBE": 1.17}, "binding per atom, against lone adatoms": {"PBEsol": 0.2, "r²SCAN+rVV10": 0.33, "RPBE": 0.17}, "binding of the last atom, against a lone adatom": {"PBEsol": 0.33, "r²SCAN+rVV10": 0.47, "RPBE": 0.27}, "energy per atom over the bulk metal": {"PBEsol": -0.01, "r²SCAN+rVV10": 0.19, "RPBE": -0.17}, "binding per atom, against free atoms": {"PBEsol": 4.09, "r²SCAN+rVV10": 3.94, "RPBE": 3.21}, "binding against two clusters, of 2 and 2 atoms": {"PBEsol": 0.34, "r²SCAN+rVV10": 0.31, "RPBE": 0.19}}, "agreement_on_the_sign": {"heaped less flat, for the whole cluster (positive if flat is lower)": "all 3 methods agree", "binding per atom, against lone adatoms": "all 3 methods agree"}, "structures_in_PBEsol": {"surface_cell_ang": [[11.6, 0.0], [5.8, 10.05]], "flat": {"shape": "a line", "raised_atoms": 0, "distances_between_neighbours_ang": [2.51, 2.52, 2.53], "each_atom's_nearest_in_the_slab_ang": ["Ti 2.39, Ti 2.58, Ti 2.69", "Ti 2.47, Ti 2.55, Ti 2.64", "Ti 2.45, Ti 2.58, Ti 2.66", "Ti 2.39, Ti 2.58, Ti 2.66"], "heights_over_the_clean_slab's_highest_atom_but_H_ang": [1.79, 1.83, 1.84, 1.78], "largest_move_of_a_slab_atom_but_H_ang": 0.26, "atoms'_Hirshfeld_moments_muB": [0.0, 0.0, 0.0, 0.0], "moment_of_the_cell_muB": 13.4, "work_function_eV": 4.28, "binding_within_the_cluster_lifted_off_and_frozen_eV": 5.02, "binding_of_that_frozen_cluster_to_the_slab_eV": 11.32, "distance_to_its_periodic_image_ang": 6.2, "atoms_from_its_middle_ang": ["Cu -0.05 -3.78 -0.02", "Cu 0.00 -1.26 0.02", "Cu 0.01 1.25 0.03", "Cu 0.04 3.79 -0.03"], "nearest_slab_atoms_ang": ["Ti 0.18 2.53 -2.05", "Ti 0.19 -2.57 -2.07", "Ti -1.30 -0.03 -1.79", "Ti -1.30 -5.11 -1.83", "Ti -1.33 5.04 -1.83", "Ti 1.57 -0.02 -1.71", "Ti 1.62 5.04 -1.78", "Ti 1.56 -5.07 -1.75", "Ti -2.60 -2.54 -1.63", "Ti -2.61 2.53 -1.65"]}, "heaped": {"shape": "three-dimensional", "raised_atoms": 1, "distances_between_neighbours_ang": [2.39, 2.39, 2.39, 2.5, 2.5, 2.5], "each_atom's_nearest_in_the_slab_ang": ["Ti 2.49, Ti 2.53", "Ti 2.49, Ti 2.53", "Ti 2.50, Ti 2.53", "Ti 3.93"], "heights_over_the_clean_slab's_highest_atom_but_H_ang": [1.89, 1.89, 1.89, 3.79], "largest_move_of_a_slab_atom_but_H_ang": 0.22, "atoms'_Hirshfeld_moments_muB": [0.0, 0.0, 0.0, 0.0], "moment_of_the_cell_muB": 15.0, "work_function_eV": 4.29, "binding_within_the_cluster_lifted_off_and_frozen_eV": 6.12, "binding_of_that_frozen_cluster_to_the_slab_eV": 8.81, "distance_to_its_periodic_image_ang": 9.4, "atoms_from_its_middle_ang": ["Cu 0.81 -1.19 -0.47", "Cu 0.63 1.30 -0.48", "Cu -1.44 -0.11 -0.48", "Cu 0.00 0.00 1.43"], "nearest_slab_atoms_ang": ["Ti 0.00 0.00 -2.51", "Ti 1.51 2.56 -2.49", "Ti 1.46 -2.59 -2.48", "Ti -2.97 0.03 -2.49", "Ti -1.39 2.40 -2.19", "Ti -1.38 -2.41 -2.19", "Ti 2.78 0.01 -2.19"]}}, "lone_adatom": {"binding_against_the_free_atom_eV": {"PBEsol": 3.88, "r²SCAN+rVV10": 3.61, "RPBE": 3.04}, "in_PBEsol": {"each_atom's_nearest_in_the_slab_ang": ["Ti 2.51, Ti 2.51, Ti 2.53"], "heights_over_the_clean_slab's_highest_atom_but_H_ang": [1.81], "largest_move_of_a_slab_atom_but_H_ang": 0.09, "atoms'_Hirshfeld_moments_muB": [0.0], "moment_of_the_cell_muB": 15.2, "work_function_eV": 4.4}}, "free_atom's_unpaired_electrons": {"PBEsol": 1.0, "r²SCAN+rVV10": 1.0, "RPBE": 1.0}, "bulk_metal_cohesive_energy_eV": {"PBEsol": 4.08, "r²SCAN+rVV10": 4.14, "RPBE": 3.04}, "clean_slab_in_PBEsol": {"work_function_eV": 4.47}, "other_runs": "Those of the lone adatom, the clean slab and the other references are in this pair's record of two atoms, and each smaller cluster's in its own.", "notes_on_the_results": {"doubts": ["The program questioned the state or energy of the lone adatom in PBEsol (unconfirmed_state), the flat cluster of 3 in PBEsol (unconfirmed_state), the flat cluster in PBEsol (unconfirmed_state), the heaped cluster in PBEsol (unconfirmed_state) and the clean slab in PBEsol (unconfirmed_state).", "The clean slab is magnetic in PBEsol, r²SCAN+rVV10 and RPBE, which may be an artefact, and the energies there include whatever of that magnetism the metal quenches."]}, "run_times": ["search for a cluster's structures on the learned potential PET-MAD-S v1.6.0 (68 atoms): 251 s on 8 vCPUs (AMD EPYC).", "search for a cluster's structures on the learned potential PET-OMat-S v1.0.0 (68 atoms): 187 s on 8 vCPUs (AMD EPYC).", "PBEsol points of a first look at a cluster (first steps chosen on PET-MAD-S v1.6.0, corrected to them), in the DFT code, 3 runs (68 atoms): 243 to 464 s each on 8 vCPUs (AMD EPYC, Intel Xeon).", "PBEsol points of a first look at a cluster (first steps chosen on PET-OMat-S v1.0.0, corrected to them), in the DFT code, 11 runs (68 atoms): 187 to 584 s each on 8 vCPUs (AMD EPYC, Intel Xeon).", "PBEsol points that relax a cluster (first steps chosen on PET-MAD-S v1.6.0, corrected to them), in the DFT code (68 atoms): 671 s on 8 vCPUs (AMD EPYC).", "PBEsol points that relax a cluster, with the search for lower states (first steps chosen on PET-MAD-S v1.6.0, corrected to them), in the DFT code, 2 runs (68 atoms): 1,325 to 3,557 s each on 16 vCPUs (AMD EPYC, Intel Xeon).", "PBEsol points that relax a cluster, with the search for lower states (first steps chosen on PET-OMat-S v1.0.0, corrected to them), in the DFT code, 2 runs (68 atoms): 3,011 to 5,924 s each on 16 vCPUs (Intel Xeon).", "r²SCAN+rVV10 points that relax a cluster, with the search for lower states (first steps chosen on PET-MAD-S v1.6.0, corrected to them), in the DFT code, 2 runs (68 atoms): 534 to 1,157 s each on 16 vCPUs (AMD EPYC, Intel Xeon).", "RPBE points that relax a cluster, with the search for lower states (first steps chosen on PET-MAD-S v1.6.0, corrected to them), in the DFT code, 2 runs (68 atoms): 488 to 492 s each on 16 vCPUs (AMD EPYC, Intel Xeon).", "PBEsol single points of a cluster lifted off its slab, with the search for lower states, in the DFT code, 2 runs (4 atoms): 19 to 32 s each on 8 vCPUs (AMD EPYC, Intel Xeon)."]}